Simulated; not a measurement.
{"formula": "Rb3NaIrO4", "space_group": "C2/c", "property": "a calculation that gave no result", "of": {"calculation": "magnetocrystalline anisotropy", "settings": {"functional": "r2SCAN", "self-consistent": false}}, "method": {"name": "magnetocrystalline anisotropy, for the crystal as relaxed in r²SCAN", "program": "dft"}, "notes": ["The remaining notes are on the crystal's structure and ground state.", "With spin–orbit coupling a gap in r²SCAN is usually too narrow, so it needn't be nearer the real one than the gap without.", "The magnetic orders were compared without spin–orbit coupling, which is strong on Ir, and can change which is lowest.", "r²SCAN can choose the wrong magnetic order, or give one to a crystal that really has none."], "caution": "The crystal's structure or ground state is in some doubt; see the notes after the results.", "structure": {"cell": {"a": 10.352, "b": 10.65, "c": 6.807, "beta": 94.34}, "sites": [["Rb", "4e", 0, 0.0991, 0.25], ["Rb", "8f", 0.1599, 0.4302, 0.407], ["Na", "4e", 0, 0.7789, 0.25], ["Ir", "4c", 0.25, 0.25, 0], ["O", "8f", 0.0844, 0.3271, 0.0198], ["O", "8f", 0.1647, 0.103, 0.8929]], "relaxed_in": "r²SCAN", "starting_structure": "a guess, made by putting other elements into another crystal's structure, and relaxing or resizing it with learned potentials"}, "ground_state": {"method": "r²SCAN", "program": "dft", "energy_above_hull_meV_per_atom": 2, "magnetic_order": "antiferromagnetic"}, "notes_on_the_results": {"notes": ["The anisotropy is not settled, since second variation couldn't be solved, and self-consistent runs alone aren't made for an order of so low a symmetry. The finest k-mesh has 36 points, with a smearing of 0.05 eV.", "The remaining notes are on the crystal's structure and ground state.", "Without a U, the gap in r²SCAN of a compound with moments on an open d shell can be several times too narrow."]}, "run_times": {"this_calculation": ["r²SCAN single point with force-theorem magnetic anisotropy, stopped by an error (18 atoms, 36 k-points, spin-polarised): 71 s on 16 vCPUs (Intel Xeon).", "r²SCAN single point (18 atoms, 36 k-points, spin-polarised): 27 s on 16 vCPUs (Intel Xeon).", "pymatgen, Ewald sums of magnetic dipoles: 1 s on 4 vCPUs (AMD EPYC).", "Together these used 26 vCPU-minutes."]}}